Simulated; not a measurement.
{"material": "P6₃/mmc LiNbO₂(0001) on Pnnm FeP₂(001)", "family": "junctions of semiconductors and insulators", "design": {"substrate": "FeP2", "film": "LiNbO2", "fit": 1}, "method": "One abrupt interface between two stoichiometric slabs in vacuum, at 0 K, with the film strained to the substrate. Indices are on the axes of each space group's standard setting. Each crystal was relaxed beforehand in r²SCAN+rVV10 in VASP. The learned potential PET-MAD ranked its faces and endings, and with D3 chose the arrangement, and but for magnetic metals and some other magnets set the film's thinning and inner displacements and each slab's far face, which DFT holds as they are. r²SCAN+rVV10 in our DFT code (PAW, 480 eV, dipole correction) relaxed up to 6 Å on each side of the interface, and the same atoms of each slab alone, for up to three pairs of endings. The values are those of the pair with the highest work of separation less the cost of its two cuts, which is the potential's less what the bare slabs gain in DFT. Band edges are those of the unstrained bulk crystals in HSE06, plus any spin–orbit shift from r²SCAN in VASP, lined up by the atoms' potentials in each slab's middle, and followed to the interface along any field there.", "check_against_measurements": {"summary": "The valence offsets were compared with published measurements on 103 pairs, whatever face was measured, and the conduction offsets on 40, many of them derived from measured gaps. They were 0.91 and 0.93 eV off (root mean square). Half of the valence offsets were within 0.38 eV, but 19 missed by over 1 eV, and the worst by 3.9 eV. Sorted afterwards, those with a face that is said to be made neutral by a partly filled plane, or with a warning of a field, did no better than predicting no change, and those with a gap of over 6 eV were about 1.2 eV off. The work and the dipole are unchecked. About a fifth of the library was added after this comparison: most of its magnets, ordered alloys and semimetals, every crystal of over 24 atoms, and those with Pr, Nd or a noble gas.", "properties": {"valence offset": {"bar": "missed, with a mean error in a change of 0.92 eV, against a bar of 0.35 and 1.76 for predicting no change", "least_change_taken_as_resolved": "0.95 eV"}, "conduction offset": {"bar": "missed, with a mean error in a change of 0.70 eV, against a bar of 0.35 and 1.42 for predicting no change", "least_change_taken_as_resolved": "0.95 eV"}}}, "warnings": ["Nothing tests how far the two crystals would react in time, or whether this interface could be grown. Other faces, endings or oxygen contents can give very different values."], "caution": "Some of these results are doubtful; see the notes after them.", "substrate": {"formula": "FeP2", "space_group": "Pnnm", "lattice_lengths_A": [4.918, 5.621, 2.711], "face": "(001)", "cells_in_the_ending": 1, "outer_planes_before_relaxing": "FeP₂, FeP₂ at 1.4 Å, FeP₂ at 2.7 Å", "on_the_relaxed_bare_face": "each element's outermost atom lies at a depth of 0.0 Å for P and 0.0 Å for Fe", "hse06_gap_eV": 1.61, "r2scan_rvv10_gap_without_spin_orbit_coupling_eV": 0.68, "spin_orbit_coupling_included": false, "bare_ionisation_energy_eV": 5.74, "bare_electron_affinity_eV": 4.13}, "film": {"formula": "LiNbO2", "space_group": "P6_3/mmc", "lattice_lengths_A": [2.896, 2.896, 10.366], "face": "(0001)", "cells_in_the_ending": 2, "outer_planes_before_relaxing": "Li, O₂ at 1.3 Å, Nb₂ at 2.6 Å", "on_the_relaxed_bare_face": "each element's outermost atom lies at a depth of 0.0 Å for Li, 0.9 Å for O and 2.2 Å for Nb", "note": "The lattice lengths are the unstrained crystal's, and the bare levels the strained film's.", "hse06_gap_eV": 2.36, "r2scan_rvv10_gap_without_spin_orbit_coupling_eV": 1.85, "spin_orbit_coupling_included": true, "bare_ionisation_energy_eV": 1.52, "bare_electron_affinity_eV": -0.84}, "fit": "4 cells of LiNbO₂(0001) on 1 of FeP₂(001), with [01-10] along [100], in 27.6 Å² and 115 atoms; the film is strained by −1.9% and −3.0% in the plane and +0.9% along its normal", "values": {"valence_offset_eV": 1.14, "conduction_offset_eV": 1.88, "work_of_separation_J_per_m2": 1.06, "shortest_distance_across_A": 2.37, "interface_dipole_eV": -3.09, "alignment": "staggered (type II), with the lower conduction edge in FeP₂ and the higher valence edge in LiNbO₂"}, "standard_errors": {"valence_offset_eV": 0.2, "conduction_offset_eV": 0.2, "interface_dipole_eV": 0.2}, "definitions": {"valence_offset_eV": "The film's valence edge less the substrate's.", "conduction_offset_eV": "The film's conduction edge less the substrate's.", "work_of_separation_J_per_m2": "The energy to part the interface into two relaxed slabs, with the film still strained.", "shortest_distance_across_A": "The shortest distance between an atom of the substrate and one of the film.", "interface_dipole_eV": "How far joining raises the film's levels against the substrate's, from where a common vacuum level puts them.", "standard_errors": "Rough allowances for tied endings, a field in a slab, charge in r²SCAN's bands or a semimetal's gap on the k-mesh. They aren't statistical, and leave out the method's own error."}, "search": ["the learned potential PET-MAD, with D3's dispersion, relaxed 32 placings, and has a work of separation of 1.54 J/m² for this one", "FeP₂ ends, before relaxing and in one cell of its face, in FeP₂, FeP₂ at 1.4 Å, FeP₂ at 2.7 Å", "LiNbO₂(0001) is made neutral by a partly filled outer plane, and ends, before relaxing and in 2 cells of its face, in Li, O₂ at 1.3 Å, Nb₂ at 2.6 Å"], "other_endings": [], "bonding": "shortest distance across 2.37 Å (O–Fe, the film's atom first); contacts within 1.17 times their covalent radii and 0.7 Å of both atoms' shortest: Li–P 14.5 per nm² at 2.39–2.75 Å, Li–Fe 10.9 per nm² at 2.61–2.91 Å", "structure": {"cell_A": [[4.918, 0.0, 0.0], [0.0, 5.621, 0.0], [0.0, 0.0, 57.6]], "symbols": "Fe P P Fe P P Fe P P Fe P P Fe P P Fe P P Fe P P Fe P P Fe P P Fe P P Fe P P Fe P P Fe P P Fe P P Fe P P Fe P P Fe P P Li O O Nb Nb O O Li Li O O Nb Nb O O Li Li O O Nb Nb O O Li Li O O Nb Nb O O Li Li O O Nb Nb O O Li Li O O Nb Nb O O Li Li O O Nb Nb O O Li Li O O Nb Nb O O Li", "substrate_atoms": 51, "positions_from_the_learned_potential_A": [[0.0, 0.0, 7.3], [4.13, 3.6, 7.28], [0.8, 2.02, 7.28], [2.46, 2.81, 8.51], [1.62, 4.89, 8.48], [3.3, 0.74, 8.48], [0.0, 0.0, 9.91], [4.08, 3.56, 9.88], [0.84, 2.07, 9.88], [2.46, 2.81, 11.23], [1.62, 4.89, 11.22], [3.3, 0.73, 11.22], [0.0, 0.0, 12.57], [4.08, 3.55, 12.57], [0.84, 2.08, 12.57], [2.46, 2.81, 13.92], [1.62, 4.89, 13.92], [3.3, 0.73, 13.92], [0.0, 0.0, 15.28], [4.08, 3.55, 15.28], [0.84, 2.08, 15.28], [2.46, 2.81, 16.63], [1.62, 4.89, 16.63], [3.3, 0.73, 16.63], [0.0, 0.0, 17.99], [4.08, 3.55, 17.99], [0.84, 2.08, 17.99], [2.46, 2.81, 19.34], [1.62, 4.89, 19.34], [3.3, 0.73, 19.34], [0.0, 0.0, 20.7], [4.08, 3.55, 20.7], [0.84, 2.08, 20.7], [2.46, 2.81, 22.06], [1.62, 4.89, 22.06], [3.3, 0.73, 22.06], [0.0, 0.0, 23.41], [4.08, 3.55, 23.41], [0.84, 2.08, 23.41], [2.46, 2.81, 24.76], [1.62, 4.89, 24.75], [3.3, 0.73, 24.75], [0.0, 5.62, 26.08], [4.1, 3.55, 26.06], [0.83, 2.07, 26.06], [2.45, 2.8, 27.44], [1.61, 4.89, 27.51], [3.3, 0.73, 27.5], [4.9, 5.62, 28.77], [4.19, 3.59, 28.48], [0.76, 2.02, 28.55], [0.24, 4.18, 50.32], [1.08, 5.59, 49.47], [3.58, 4.18, 49.4], [1.94, 1.37, 48.13], [4.38, 5.59, 48.07], [1.12, 5.59, 46.77], [3.55, 4.18, 46.74], [0.3, 4.18, 45.5], [2.74, 5.59, 45.5], [1.93, 1.37, 44.22], [4.39, 5.59, 44.22], [1.11, 5.58, 42.88], [3.57, 4.18, 42.88], [1.93, 1.37, 41.54], [4.39, 5.58, 41.54], [0.29, 4.18, 40.27], [2.75, 5.59, 40.27], [1.1, 5.58, 38.99], [3.56, 4.18, 38.99], [1.93, 1.37, 37.65], [4.38, 5.59, 37.65], [1.1, 5.59, 36.31], [3.56, 4.18, 36.31], [0.29, 4.19, 35.03], [2.74, 5.59, 35.03], [1.92, 1.36, 33.78], [4.4, 5.58, 33.79], [1.1, 5.58, 32.42], [3.58, 4.18, 32.44], [1.96, 1.36, 31.16], [4.39, 5.6, 31.07], [2.57, 5.56, 29.96], [0.24, 1.37, 50.32], [1.08, 2.78, 49.47], [3.58, 1.37, 49.4], [1.94, 4.18, 48.13], [4.38, 2.78, 48.07], [1.12, 2.78, 46.77], [3.55, 1.37, 46.74], [0.3, 1.37, 45.5], [2.74, 2.78, 45.5], [1.93, 4.18, 44.22], [4.39, 2.77, 44.22], [1.11, 2.77, 42.88], [3.57, 1.37, 42.88], [1.93, 4.18, 41.54], [4.39, 2.77, 41.54], [0.29, 1.37, 40.27], [2.75, 2.77, 40.27], [1.1, 2.77, 38.99], [3.56, 1.37, 38.99], [1.93, 4.18, 37.65], [4.38, 2.77, 37.65], [1.1, 2.78, 36.31], [3.56, 1.37, 36.31], [0.3, 1.37, 35.03], [2.75, 2.78, 35.03], [1.92, 4.19, 33.77], [4.39, 2.78, 33.8], [1.1, 2.77, 32.44], [3.58, 1.36, 32.45], [1.94, 4.17, 31.13], [4.36, 2.77, 31.19], [2.64, 2.73, 30.08]], "relaxed_positions_A": [[0.0, 0.0, 7.3], [4.13, 3.6, 7.28], [0.8, 2.02, 7.28], [2.46, 2.81, 8.51], [1.62, 4.89, 8.48], [3.3, 0.74, 8.48], [0.0, 0.0, 9.91], [4.08, 3.56, 9.88], [0.84, 2.07, 9.88], [2.46, 2.81, 11.23], [1.62, 4.89, 11.22], [3.3, 0.73, 11.22], [0.0, 0.0, 12.57], [4.08, 3.55, 12.57], [0.84, 2.08, 12.57], [2.46, 2.81, 13.92], [1.62, 4.89, 13.92], [3.3, 0.73, 13.92], [0.0, 0.0, 15.28], [4.08, 3.55, 15.28], [0.84, 2.08, 15.28], [2.46, 2.81, 16.63], [1.62, 4.89, 16.63], [3.3, 0.73, 16.63], [0.0, 0.0, 17.99], [4.08, 3.55, 17.99], [0.84, 2.08, 17.99], [2.46, 2.81, 19.34], [1.62, 4.89, 19.34], [3.3, 0.73, 19.34], [0.0, 0.0, 20.7], [4.08, 3.55, 20.7], [0.84, 2.08, 20.7], [2.46, 2.81, 22.06], [1.62, 4.89, 22.06], [3.3, 0.73, 22.06], [0.0, 0.0, 23.41], [4.08, 3.55, 23.41], [0.84, 2.08, 23.41], [2.46, 2.82, 24.77], [1.61, 4.9, 24.78], [3.3, 0.74, 24.78], [-0.0, 5.63, 26.12], [4.08, 3.56, 26.09], [0.84, 2.07, 26.1], [2.46, 2.82, 27.46], [1.61, 4.9, 27.59], [3.3, 0.75, 27.59], [4.89, 5.64, 28.83], [4.18, 3.61, 28.59], [0.77, 2.04, 28.63], [0.24, 4.15, 50.43], [1.08, 5.56, 49.58], [3.58, 4.15, 49.51], [1.94, 1.34, 48.24], [4.38, 5.56, 48.18], [1.12, 5.56, 46.88], [3.55, 4.15, 46.85], [0.3, 4.15, 45.61], [2.74, 5.56, 45.61], [1.93, 1.34, 44.33], [4.39, 5.56, 44.33], [1.11, 5.55, 42.99], [3.57, 4.15, 42.99], [1.93, 1.34, 41.65], [4.39, 5.56, 41.65], [0.29, 4.15, 40.38], [2.75, 5.56, 40.38], [1.1, 5.56, 39.1], [3.56, 4.15, 39.1], [1.93, 1.34, 37.76], [4.39, 5.56, 37.76], [1.11, 5.56, 36.42], [3.56, 4.15, 36.42], [0.29, 4.15, 35.14], [2.74, 5.56, 35.14], [1.93, 1.33, 33.87], [4.4, 5.55, 33.87], [1.11, 5.55, 32.51], [3.58, 4.15, 32.53], [1.97, 1.33, 31.23], [4.38, 5.57, 31.14], [2.6, 5.52, 30.08], [0.24, 1.34, 50.43], [1.08, 2.75, 49.58], [3.58, 1.34, 49.51], [1.94, 4.15, 48.24], [4.38, 2.75, 48.18], [1.12, 2.75, 46.88], [3.55, 1.34, 46.85], [0.3, 1.34, 45.61], [2.74, 2.75, 45.61], [1.93, 4.15, 44.33], [4.39, 2.75, 44.33], [1.11, 2.74, 42.99], [3.57, 1.34, 42.99], [1.93, 4.15, 41.65], [4.39, 2.74, 41.65], [0.29, 1.34, 40.38], [2.75, 2.75, 40.38], [1.1, 2.74, 39.1], [3.56, 1.34, 39.1], [1.93, 4.15, 37.76], [4.39, 2.75, 37.76], [1.11, 2.75, 36.42], [3.56, 1.34, 36.42], [0.3, 1.34, 35.14], [2.75, 2.75, 35.14], [1.93, 4.15, 33.87], [4.4, 2.75, 33.88], [1.1, 2.74, 32.53], [3.58, 1.34, 32.54], [1.95, 4.14, 31.21], [4.36, 2.74, 31.27], [2.67, 2.7, 30.19]], "largest_force_eV_per_A": 0.059}, "notes_on_the_results": {"warnings": ["Alone, the slab of FeP₂ has states deep in its gap, as a face that isn't fully reconstructed does. Its bare levels, the dipole and the work may therefore be far from a real surface's, and so may the line-up where the crystals hardly bond.", "Alone, the slab of LiNbO₂ has states deep in its gap, as a face that isn't fully reconstructed does. Its bare levels, the dipole and the work may therefore be far from a real surface's, and so may the line-up where the crystals hardly bond.", "In r²SCAN's narrower gaps the two crystals' bands overlap, so charge that passes between them may make the offsets too small."]}, "run_times": ["structure search with the learned potential PET-MAD and D3 (115 atoms): 249 s on 16 vCPUs (AMD EPYC).", "r²SCAN+rVV10 potentials and edges of a bulk crystal in our DFT code, 2 runs (6 to 8 atoms): 7 to 8 s each on 16 vCPUs (AMD EPYC).", "HSE06 band edges of a bulk crystal in our DFT code, 2 runs (6 to 8 atoms): 5 to 6 s each on 16 vCPUs (AMD EPYC).", "r²SCAN+rVV10 relaxation of a slab in our DFT code, 2 runs (51 to 115 atoms): 52 to 306 s each on 16 vCPUs (AMD EPYC).", "r²SCAN+rVV10 single point of a slab in our DFT code, 2 runs (51 to 115 atoms): 18 to 123 s each on 16 vCPUs (AMD EPYC, Intel Xeon).", "r²SCAN+rVV10 relaxation of a slab in our DFT code (64 atoms): 173 s on 16 vCPUs (Intel Xeon).", "r²SCAN+rVV10 single point of a slab in our DFT code (64 atoms): 49 s on 16 vCPUs (AMD EPYC)."]}